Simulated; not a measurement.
{"property": "segregation of a dopant, solute or vacancy to a planar fault", "host": "InSb", "host_structure": "zinc-blende", "fault": "intrinsic stacking fault on (1 1 1)", "guest": "P on a site of Sb, neutral", "series": ["Guests on sites of Sb at the intrinsic stacking fault on (1 1 1) in zinc-blende InSb"], "definition": "A segregation energy is that of the cell with the guest at a site, less that with it at the reference, 8.1 Å from the fault's middle. A negative one means that the fault binds the guest. The record is for this charge alone, which needn't be the stable one.", "method": "r²SCAN in VASP 6.6.1, with plane waves and PAW, in a fixed periodic cell of 120 sites, in which the faults lie 19 Å apart and the guest 16.1 Å from its images. The learned potential PET-MAD, which knows no charge, relaxed 20 starts, with the guest or its neighbours pushed off each site. r²SCAN relaxed every atom, from each ideal site, shaken and without symmetry. It took the PAW files Sb_GW, In and P, and our own optimiser moved the atoms. Any Bader charges are critic2's, on VASP's grid, and any moments are within the PAW spheres. The plane waves had a cutoff of 350 eV, with Gaussian smearing of 0.01 eV, and energies are taken to zero width. The k-mesh was 2×2×1, shifted off Γ. Each final structure was run with and without spin, unless it had closed shells and a gap of over 0.4 eV, and the lower state kept. HSE06 and PBEsol repeated the main sites as single points on r²SCAN's structures, at 350 and 350 eV. The structures were scaled by 0.996 for PBEsol, which brings the pure host to that functional's own volume. HSE06 began from r²SCAN's spin, at the one k-point (¼, ¼, ¼) and with a coarser grid for the orbitals, and its energies add r²SCAN's change from those to its own mesh and grid. There is no spin–orbit coupling, and no vibration or temperature. Neighbours are listed out to 3.47 Å, or to 1.22 times the nearest one's distance if that is more. The clean fault's and the perfect crystal's values are from smaller cells, with their own meshes and cutoffs.", "known_errors": "No segregation energy has been checked against a measurement. Wider or longer cells moved ten guests' energies by 0.003 eV (3%) on average, and at most by 0.019. A search with about three times the starts, and harder shakes, changed one of 32 cases drawn at random by over 0.01 eV: an interstitial H, by 0.08. None of those guests had a lone pair. Any checks and tests that are quoted were made in another program, our DFT code, on like cells. On 33 cases in semiconductors, the two programs' segregation energies differed on average by 0.005 eV (2%) in r²SCAN and 0.004 (2%) in HSE06, and at most by 0.04 of 1.5 eV.", "segregation_energy_on_the_site_nearest_the_fault's_middle_eV": {"r2SCAN": 0.015, "HSE06": 0.011, "PBEsol": 0.012}, "agreement": "The methods agree on the sign. They span 0.004, or 32% of their mean size.", "lowest_site_near_the_fault": {"height_ang": -4.28, "segregation_energy_eV": {"r2SCAN": 0.009, "HSE06": 0.008, "PBEsol": 0.009}}, "sites": [{"height_ang": -0.48, "segregation_energy_eV": {"r2SCAN": 0.015, "HSE06": 0.011, "PBEsol": 0.012}, "r2SCAN": {"without_the_guest": {"stacking": "hexagonal", "neighbours_ang": "3 In at 2.844, 1 In at 2.855"}, "neighbours_ang": "3 In at 2.640, 1 In at 2.650", "move_off_the_site_ang": 0.01, "bader_charge_e": -0.8, "gap_on_a_mesh_that_misses_the_band_edges_eV": 1.2}}, {"height_ang": 3.33, "segregation_energy_eV": {"r2SCAN": 0.015, "HSE06": 0.011, "PBEsol": 0.012}, "r2SCAN": {"without_the_guest": {"stacking": "hexagonal", "neighbours_ang": "3 In at 2.843, 1 In at 2.854"}, "neighbours_ang": "3 In at 2.639, 1 In at 2.650", "move_off_the_site_ang": 0.0, "bader_charge_e": -0.8, "gap_on_a_mesh_that_misses_the_band_edges_eV": 1.2}}, {"height_ang": -4.28, "segregation_energy_eV": {"r2SCAN": 0.009, "HSE06": 0.008, "PBEsol": 0.009}, "r2SCAN": {"without_the_guest": {"stacking": "cubic", "neighbours_ang": "4 In at 2.843"}, "neighbours_ang": "4 In at 2.640", "move_off_the_site_ang": 0.01, "bader_charge_e": -0.8, "gap_on_a_mesh_that_misses_the_band_edges_eV": 1.2}}, {"height_ang": 7.12, "segregation_energy_eV": {"r2SCAN": 0.008}, "r2SCAN": {"without_the_guest": {"stacking": "cubic", "neighbours_ang": "4 In at 2.842"}, "neighbours_ang": "4 In at 2.639", "move_off_the_site_ang": 0.0, "bader_charge_e": -0.8, "gap_on_a_mesh_that_misses_the_band_edges_eV": 1.21}}, {"height_ang": -8.07, "role": "the reference", "stands_at_eV": 0.0, "r2SCAN": {"without_the_guest": {"stacking": "cubic", "neighbours_ang": "4 In at 2.842"}, "neighbours_ang": "3 In at 2.638, 1 In at 2.640", "move_off_the_site_ang": 0.0, "bader_charge_e": -0.8, "gap_on_a_mesh_that_misses_the_band_edges_eV": 1.21}}], "change_in_the_fault's_energy_for_each_percent_of_those_sites_mJ_per_m2": {"about": "It's an estimate for dilute guests spread at random, with no segregation. One part sums the energies on the 3 atomic planes of Sb nearest the fault, and is uncertain by about 0.2, from the reference alone. The other is from the clean fault's energies in our DFT code under biaxial strains of ±2%, as each per cent changes the lattice by −0.101%, taken as alike along all axes.", "r2SCAN": 0.0, "its_parts": {"from_the_sites": 0.3, "from_the_lattice": -0.4}}, "relaxation_volume_at_the_reference_from_the_cell's_pressure_r2SCAN_ang3": -21.5, "clean_fault_r2SCAN": {"energy_mJ_per_m2": 34.8, "expansion_along_the_normal_ang": 0.02, "volume_for_each_site_ang3": 35.42}, "perfect_crystal_r2SCAN": {"space_group": "F-43m (216)", "unstrained_cell_to_which_the_indices_refer": {"a_ang": 6.566, "b_ang": 6.566, "c_ang": 6.566, "alpha": 90.0, "beta": 90.0, "gamma": 90.0}, "bulk_modulus_at_fixed_shape_and_sites_GPa": 43, "unstrained_gap_on_its_own_denser_mesh_eV": 0.0}, "structures_r2SCAN": {"about": "The atoms are those nearest the guest, in Å from it, with z along the fault's normal.", "cell_ang": [[13.928, -8.041, 0.0], [0.0, 16.083, 0.0], [0.0, 0.0, 18.974]], "at_a_height_of_-0.48_ang": ["P 0.000 0.000 0.000", "In 2.156 1.244 0.879", "In 0.000 -2.490 0.878", "In -2.156 1.244 0.878", "In 0.000 0.000 -2.650", "Sb 2.288 3.970 -0.006", "Sb 4.582 -0.004 -0.006", "Sb -2.294 -3.966 -0.006", "Sb -4.582 -0.004 -0.006", "Sb -2.288 3.970 -0.006", "Sb 2.294 -3.967 -0.006", "Sb 0.001 -2.642 3.750", "Sb -2.288 1.322 3.751", "Sb 2.289 1.322 3.750", "Sb 2.290 1.322 -3.755", "Sb -0.001 -2.644 -3.755", "Sb -2.290 1.322 -3.755", "In 0.001 0.001 4.782"], "at_the_reference": ["P 0.000 0.000 0.000", "In 0.001 0.000 -2.635", "In -2.156 -1.245 0.874", "In 0.001 2.490 0.874", "In 2.158 -1.245 0.874", "Sb 2.291 -1.323 3.733", "Sb -2.288 1.321 -3.735", "Sb -2.292 -1.323 3.733", "Sb 0.000 -2.642 -3.736", "Sb 0.000 2.646 3.733", "Sb 2.289 1.322 -3.736", "Sb -4.584 -0.001 -0.002", "Sb -2.291 3.971 -0.002", "Sb 2.292 3.971 -0.002", "Sb 4.585 0.000 -0.002", "Sb -2.293 -3.970 -0.002", "Sb 2.293 -3.970 -0.002"]}, "run_times": ["r²SCAN relaxation of the perfect crystal, in VASP (2 atoms): 174 s on 16 vCPUs (AMD EPYC).", "r²SCAN relaxation of a fault, with single points of it and of the perfect crystal, in VASP (10 atoms): 151 s on 32 vCPUs (Intel Xeon).", "a search of a guest's sites and forms on the learned potential PET-MAD (120 atoms): 78 s on 16 vCPUs (AMD EPYC).", "r²SCAN runs of the wide cell without a guest, in VASP, 2 runs (120 atoms): 406 to 1,441 s each on 32 vCPUs (AMD EPYC).", "r²SCAN relaxation and single point of a guest at one site, in VASP, 5 runs (120 atoms): 921 to 1,383 s each on 32 vCPUs (AMD EPYC).", "HSE06 single points on r²SCAN's structures, in VASP, 4 runs (120 atoms): 1,126 to 1,557 s each on 32 vCPUs (AMD EPYC).", "PBEsol search for the perfect crystal's volume, in VASP (2 atoms): 21 s on 16 vCPUs (Intel Xeon).", "PBEsol single points on r²SCAN's structures, in VASP, 4 runs (120 atoms): 187 to 340 s each on 32 vCPUs (AMD EPYC, Intel Xeon)."]}